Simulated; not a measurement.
{"formula": "AuScS2", "space_group": "R3m", "property": "phonon spectrum", "method": {"name": "harmonic phonons by finite displacements in r²SCAN", "program": "Our DFT code for the forces and phonopy 4.13 for the interpolation, with our own scripts for the force constants and sums", "known_error": "In our tests of r²SCAN, 11 of 136 crystals with a measured structure had an imaginary mode, and in 7 crystals whose lowest mode was at 20i to 73i cm⁻¹, VASP's lay within 9 cm⁻¹ of it."}, "notes": ["The force constants are from frozen waves at 8 distinct wavevectors, on a superlattice that is at least 14 Å across.", "The LO–TO splitting is from Born charges and ε∞ found by perturbation theory in our DFT code with r²SCAN.", "The optical frequencies at Γ are without the shift of the longitudinal modes.", "The zone's boundary is listed only where a wave doubles the cell.", "The dispersion's lines are in the reciprocal axes of the conventional cell, and run from Γ up to the wave that doubles the primitive cell. A point with * is interpolated, which is least sure for the lowest branches, and can make a real mode imaginary. At ζ = 0 the longitudinal modes have their shift for that direction.", "A negative frequency is an imaginary one.", "Wavevectors q are in the reciprocal axes of the conventional cell.", "The values leave out spin–orbit coupling."], "caution": "Some of these results are doubtful; see the notes after them.", "structure": {"cell": {"a": 3.737, "c": 20.407}, "sites": [["Au", "3a", 0, 0, 0], ["Sc", "3a", 0, 0, 0.1524], ["S", "3a", 0, 0, 0.4129], ["S", "3a", 0, 0, 0.886]], "relaxed_in": "r²SCAN", "starting_structure": "a guess, made by putting other elements into another crystal's structure, and relaxing or resizing it with learned potentials"}, "values": {"has_imaginary_modes": true, "most_imaginary_frequency_cm-1": -77, "most_imaginary_at": "Γ", "highest_frequency_cm-1": 412, "optical_frequencies_at_gamma_cm-1": [-77, -77, 162, 188, 188, 238, 238, 301, 394], "highest_longitudinal_frequency_at_gamma_cm-1": 412, "frequencies_at_zone_boundary_cm-1": {"q = (0, 0, 3/2)": [-57, -57, 45, 45, 81, 171, 180, 180, 242, 242, 315, 407], "q = (1/2, 0, 1/2)": [-50, -35, 70, 121, 140, 200, 202, 242, 257, 277, 293, 376], "q = (0, 1/2, 1)": [-49, -35, 74, 129, 129, 187, 196, 244, 266, 272, 296, 377]}, "dispersion_cm-1": {"(ζ, 0, 0)": {"ζ = 0": [-77, -64, 0, 0, 0, 162, 188, 207, 238, 301, 334, 394], "ζ = 3/8*": [-50, -38, 67, 107, 138, 199, 207, 231, 243, 272, 313, 379], "ζ = 3/4": [-51, -39, 62, 94, 131, 166, 188, 245, 249, 269, 302, 380], "ζ = 9/8*": [-55, -48, 54, 56, 98, 152, 183, 215, 242, 268, 309, 396], "ζ = 3/2": [-49, -35, 74, 129, 129, 187, 196, 244, 266, 272, 296, 377]}, "(ζ, ζ, 0)": {"ζ = 0": [-77, -64, 0, 0, 0, 162, 188, 207, 238, 301, 334, 394], "ζ = 1/6*": [-50, -40, 57, 103, 136, 170, 203, 238, 258, 261, 319, 381], "ζ = 1/4": [-50, -35, 69, 134, 152, 204, 215, 229, 265, 269, 299, 375], "ζ = 1/3*": [-51, -32, 70, 134, 180, 196, 220, 237, 261, 281, 286, 372], "ζ = 1/2": [-49, -35, 74, 129, 129, 187, 196, 244, 266, 272, 296, 377]}, "(0, 0, ζ)": {"ζ = 0": [-77, -77, 0, 0, 0, 162, 188, 188, 238, 238, 321, 412], "ζ = 3/8*": [-74, -74, 12, 12, 32, 163, 187, 187, 239, 239, 320, 411], "ζ = 3/4*": [-66, -66, 26, 26, 59, 166, 184, 184, 241, 241, 318, 409], "ζ = 9/8*": [-59, -59, 39, 39, 75, 169, 181, 181, 242, 242, 316, 407], "ζ = 3/2": [-57, -57, 45, 45, 81, 171, 180, 180, 242, 242, 315, 407]}}, "density_of_states": {"bin_width_cm-1": 25, "percent_of_modes": [0, 1, 8, 2, 3, 10, 3, 8, 8, 10, 11, 6, 4, 0, 3, 6, 0], "percent_imaginary": 16.7}, "mean_frequency_cm-1": null, "zero_point_energy_meV_per_atom": null, "vibrational_entropy_J_per_K_mol_atoms": null, "isochoric_heat_capacity_J_per_K_mol_atoms": null}, "ground_state": {"method": "r²SCAN", "program": "our DFT code", "energy_above_hull_meV_per_atom": 162, "magnetic_order": "none"}, "notes_on_the_results": {"notes": ["There are imaginary modes at 8 of the 8 wavevectors that were calculated. The lowest calculated mode is 77i cm⁻¹ at Γ. It has 44% of its kinetic energy on S, 35% on Au and 20% on Sc, and moves the atoms mostly perpendicular to c. S moves furthest. So the crystal would distort at 0 K, unless zero-point motion prevents it. Heat can make such a structure stable, which harmonic phonons can't show.", "The sums over the modes don't count as values, since they need every mode to be real. With every imaginary mode, which is 16.7% of all, taken as a real one of the same size, the sums over the zone give a mean frequency of 185 cm⁻¹, a zero-point energy of 34.5 meV per atom, and at 298 K an entropy of 34.3 and a heat capacity of 22.9 J/(K·mol of atoms). The lowest gap in the spectrum runs from 334 to 372 cm⁻¹.", "The remaining notes are on the crystal's structure and ground state.", "Learned potentials relaxed some other structures of this formula and put them higher, and DFT didn't calculate them, so one may still be lower.", "At its size, the gap in r²SCAN is typically 20 to 40% too narrow, by our tests, and can be under half the real one."]}, "run_times": {"this_property": ["Our DFT code, r²SCAN single point, 9 runs (4 atoms, 800 k-points): 12 to 31 s each on 4 vCPUs (AMD EPYC), summing to 3.5 min.", "Our DFT code, r²SCAN single point, 48 runs: from 13 s (8 atoms, 400 k-points) to 38 s (16 atoms, 200 k-points) on 16 vCPUs, summing to 19 min.", "Our DFT code, r²SCAN DFPT permittivity and Born charges with their ground state (4 atoms, 196 k-points, further k-points of its own for the field's response): 35 s on 4 vCPUs (AMD EPYC).", "phonopy, phonon spectrum and thermal properties from given force constants (4 atoms): 2 s on 4 vCPUs (AMD EPYC).", "phonopy, phonon density of states from given force constants (4 atoms): 2 s on 4 vCPUs (AMD EPYC).", "phonopy, phonon dispersion from given force constants (4 atoms): 2 s on 4 vCPUs (AMD EPYC).", "Together these used 5.3 vCPU-hours."]}}